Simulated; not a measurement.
{"material": "P6₃/mmc Ru₂B₃(10-12) on I4₁/a BaWO₄(101)", "family": "metals on semiconductors and insulators", "design": {"substrate": "BaWO4", "film": "Ru2B3", "fit": 1}, "method": "One abrupt interface between two stoichiometric slabs in vacuum, at 0 K, with the film strained to the substrate. Indices are on the axes of each space group's standard setting. Each crystal was relaxed beforehand in r²SCAN+rVV10 in VASP. The learned potential PET-MAD ranked its faces and endings, and with D3 chose the arrangement, and but for magnetic metals and some other magnets set the film's thinning and inner displacements and each slab's far face, which DFT holds as they are. r²SCAN+rVV10 in our DFT code (PAW, 480 eV, dipole correction) relaxed up to 6 Å on each side of the interface, and the same atoms of each slab alone, for up to three pairs of endings. The values are those of the pair with the highest work of separation less the cost of its two cuts, which is the potential's less what the bare slabs gain in DFT. Band edges are those of the unstrained bulk crystals in HSE06, plus any spin–orbit shift from r²SCAN in VASP, lined up by the atoms' potentials in each slab's middle, and followed to the interface along any field there.", "check_against_measurements": {"summary": "The barriers were compared with published measurements on 249 pairs, whatever face was measured and with a pair's two barriers related by its measured gap, and were 0.45 eV off for electrons and 0.53 for holes (root mean square), with the largest misses on wide gaps. Their differences between two substrates under one metal beat predicting none, though for electrons only narrowly without the gaps of over 5 eV, but those between two metals on one substrate didn't: they were 0.44 eV off against 0.38, though 70% of those measured at 0.2 eV or more had the right sign. The works were compared with those of 62 pairs, mostly from liquid drops on ceramics or glass and then raised by 28% (the median by which the solid metals' calculated surface energies exceed their liquids' measured surface tensions), and were 0.76 J/m² too high on average, most of all on nitrides, SiC and diamond, and their differences were worse than predicting none (1.04 against 0.54 J/m²). The dipole is unchecked. Where two metals' barriers were calculated to differ by 0.65 eV or more, the measured difference was typically a third of that, so a ranking of metals is the calculation's, and may not hold in real contacts. The 25 electron barriers that were calculated at 0.6 eV or less, with 1.5 eV or more for holes, were 0.5 eV too low on average. About a fifth of the library was added after this comparison: most of its magnets, ordered alloys and semimetals, every crystal of over 24 atoms, and those with Pr, Nd or a noble gas. Eleven electron barriers with those metals, seven of them Cr's, were then 0.77 eV off, or 0.43 without Cr on BN, which was 2.2 eV too low. Three more were stopped unfinished.", "properties": {"electron barrier": {"bar": "missed, with an error in a change of substrate of 0.63 eV, against a bar of 0.40 and 1.31 for predicting no change", "least_change_taken_as_resolved": "0.65 eV"}, "hole barrier": {"bar": "missed, with an error in a change of substrate of 0.80 eV, against a bar of 0.40 and 1.71 for predicting no change", "least_change_taken_as_resolved": "0.8 eV"}}, "failed": {"a barrier's change between two metals on one substrate": "an error of 0.44 eV, against a bar of 0.40 and 0.38 for predicting no change", "work of separation": "an error in a change of 1.04 J/m², against a bar of 0.45 and 0.54 for predicting no change"}}, "known_limit": "Against measurements of liquid metals on crystals with a gap, this method's works of separation did worse than predicting no change. They are those of ideal, clean faces, and can be many times the measured ones, above all on diamond, SiC and nitrides. Our DFT code often warns that a k-mesh, which is shifted off Γ, lacks the crystal's symmetry. For 107 bulk crystals with that warning, the HSE06 gaps were within 0.1 eV of VASP's. Its effect on the slabs is untested.", "warnings": ["Nothing tests how far the two crystals would react in time, or whether this interface could be grown. Other faces, endings or oxygen contents can give very different values."], "caution": "Some of these results are doubtful; see the notes after them.", "substrate": {"formula": "BaWO4", "space_group": "I4_1/a", "lattice_lengths_A": [5.609, 5.609, 12.56], "face": "(101)", "cells_in_the_ending": 1, "outer_planes_before_relaxing": "BaO, O at 0.5 Å, O at 1.0 Å, WO at 1.4 Å", "on_the_relaxed_bare_face": "each element's outermost atom lies at a depth of 0.0 Å for O, 0.1 Å for Ba and 1.1 Å for W", "hse06_gap_eV": 6.22, "r2scan_rvv10_gap_without_spin_orbit_coupling_eV": 5.19, "spin_orbit_coupling_included": true, "bare_ionisation_energy_eV": 6.63, "bare_electron_affinity_eV": 0.41}, "film": {"formula": "Ru2B3", "space_group": "P6_3/mmc", "lattice_lengths_A": [2.907, 2.907, 12.76], "face": "(10-12)", "cells_in_the_ending": 1, "outer_planes_before_relaxing": "RuB, RuB₂ at 0.7 Å, RuB₂ at 1.4 Å, RuB at 2.0 Å (the cut goes through a plane of Ru₂B, and leaves it partly filled, with RuB)", "on_the_relaxed_bare_face": "each element's outermost atom lies at a depth of 0.0 Å for Ru and 0.0 Å for B", "note": "The lattice lengths are the unstrained crystal's, and the bare levels the strained film's.", "bare_work_function_eV": 5.04}, "fit": "2 cells of Ru₂B₃(10-12) on 2 of BaWO₄(101), with [1-210] along [010], in 77.2 Å² and 196 atoms; the film is strained by +0.3% and −3.5% in the plane and +1.1% along its normal", "values": {"electron_barrier_eV": 2.21, "hole_barrier_eV": 4.01, "work_of_separation_J_per_m2": 1.04, "shortest_distance_across_A": 1.5, "interface_dipole_eV": 2.42}, "standard_errors": {}, "definitions": {"electron_barrier_eV": "The substrate's conduction edge less the Fermi level.", "hole_barrier_eV": "The Fermi level less the substrate's valence edge.", "work_of_separation_J_per_m2": "The energy to part the interface into two relaxed slabs, with the film still strained.", "shortest_distance_across_A": "The shortest distance between an atom of the substrate and one of the film.", "interface_dipole_eV": "How far joining raises the film's levels against the substrate's, from where a common vacuum level puts them."}, "search": ["the learned potential PET-MAD, with D3's dispersion, relaxed 48 placings of 3 pairs of endings, and has a work of separation of 1.13 J/m² for this one", "BaWO₄ ends, before relaxing and in one cell of its face, in BaO, O at 0.5 Å, O at 1.0 Å, WO at 1.4 Å", "Ru₂B₃ ends, before relaxing and in one cell of its face, in RuB, RuB₂ at 0.7 Å, RuB₂ at 1.4 Å, RuB at 2.0 Å (the cut goes through a plane of Ru₂B, and leaves it partly filled, with RuB)"], "other_endings": ["in the same DFT with Ru₂B₃ ending in RuB, RuB at 0.6 Å, RuB₂ at 1.2 Å, RuB₂ at 1.9 Å (the cut goes through a plane of RuB₂, and leaves it partly filled, with RuB), which ranks 0.17 J/m² behind: electron barrier 2.12 eV, hole barrier 4.10 eV, dipole +2.65 eV and work of separation 0.90 J/m², with a bare work function of 5.18 eV for Ru₂B₃ and B–O nearest across (its joined cell's furthest atom, of B, moved 1.32 Å; less sure, for a rearranged joined cell and a rearranged bare slab)", "in the same DFT with Ru₂B₃ ending in RuB₂, RuB₂ at 0.9 Å, RuB at 1.4 Å, RuB at 2.0 Å (the cut goes through a plane of RuB₃, and leaves it partly filled, with RuB₂), which ranks 0.33 J/m² behind: electron barrier 1.87 eV, hole barrier 4.34 eV, dipole +2.73 eV and work of separation 0.80 J/m², with a bare work function of 5.02 eV for Ru₂B₃ and B–O nearest across (its joined cell's furthest atom, of B, moved 1.41 Å; less sure, for a rearranged joined cell and a rearranged bare slab)"], "bonding": "shortest distance across 1.50 Å (B–O, the film's atom first); contacts within 1.17 times their covalent radii and 0.7 Å of both atoms' shortest: B–O 1.3 per nm² at 1.50 Å, Ru–O 2.6 per nm² at 2.17–2.23 Å, B–Ba 7.8 per nm² at 3.05–3.47 Å, Ru–Ba 3.9 per nm² at 3.25–3.62 Å", "structure": {"cell_A": [[5.609, 0.0, 0.0], [0.0, 13.756, 0.0], [0.0, 0.0, 46.08]], "symbols": "Ba O O O W O O W O O O Ba Ba O O O W O O W O O O Ba Ba O O O W O O W O O O Ba Ba O O O W O O W O O O Ba Ba O O O W O O W O O O Ba Ba O O O W O O W O O O Ba Ba O O O W O O W O O O Ba Ba O O O W O O W O O O Ba Ru B B Ru B B Ru B B Ru Ru B B Ru B B Ru B B Ru Ru B B Ru B B Ru B B Ru Ru B B Ru B B Ru B B Ru Ru B B Ru B B Ru B B Ru Ru B B Ru B B Ru B B Ru Ru B B Ru B B Ru B B Ru Ru B B Ru B B Ru B B Ru Ru B B Ru B B Ru B B Ru Ru B B Ru B B Ru B B Ru", "substrate_atoms": 96, "positions_from_the_learned_potential_A": [[2.88, 1.78, 7.17], [1.74, 6.6, 7.05], [3.43, 4.28, 7.39], [0.66, 3.11, 7.95], [2.85, 5.77, 8.15], [1.44, 13.74, 8.42], [4.27, 1.68, 9.36], [5.61, 2.86, 9.56], [2.08, 5.41, 9.74], [4.91, 4.32, 10.31], [1.31, 2.25, 10.61], [2.81, 13.74, 10.83], [2.8, 4.03, 12.11], [4.31, 1.78, 12.33], [3.52, 6.6, 12.62], [0.72, 5.56, 13.08], [0.0, 1.16, 13.39], [1.3, 2.37, 13.64], [4.31, 3.97, 14.43], [0.0, 5.17, 14.67], [4.89, 0.78, 14.98], [4.89, 6.61, 15.45], [1.3, 4.55, 15.74], [2.8, 2.3, 15.95], [2.8, 6.31, 17.23], [4.31, 4.07, 17.45], [0.72, 2.01, 17.74], [3.52, 0.96, 18.2], [0.0, 3.45, 18.52], [1.3, 4.65, 18.76], [4.31, 6.25, 19.55], [2.8, 0.58, 19.8], [4.89, 3.06, 20.11], [2.09, 2.02, 20.57], [1.3, 6.84, 20.86], [2.8, 4.59, 21.08], [5.54, 1.78, 22.32], [4.36, 6.3, 22.64], [0.79, 4.31, 22.99], [3.46, 3.14, 23.73], [0.07, 5.76, 23.73], [3.98, 0.13, 23.85], [1.15, 1.83, 24.83], [2.58, 2.8, 25.22], [5.0, 5.34, 25.3], [2.14, 4.26, 26.12], [3.6, 1.85, 26.46], [5.48, 13.48, 25.98], [0.08, 8.66, 7.17], [4.54, 13.47, 7.05], [0.62, 11.16, 7.39], [3.47, 9.98, 7.95], [0.04, 12.64, 8.15], [4.25, 6.87, 8.42], [1.47, 8.56, 9.36], [2.8, 9.73, 9.56], [4.88, 12.29, 9.74], [2.1, 11.19, 10.31], [4.11, 9.12, 10.61], [0.0, 6.86, 10.83], [0.0, 10.91, 12.11], [1.51, 8.66, 12.33], [0.72, 13.47, 12.62], [3.52, 12.43, 13.08], [2.8, 8.04, 13.39], [4.1, 9.24, 13.64], [1.51, 10.84, 14.43], [2.8, 12.05, 14.67], [2.09, 7.65, 14.98], [2.09, 13.49, 15.45], [4.1, 11.43, 15.74], [0.0, 9.18, 15.95], [0.0, 13.19, 17.23], [1.51, 10.95, 17.45], [3.52, 8.88, 17.74], [0.72, 7.84, 18.2], [2.8, 10.33, 18.52], [4.1, 11.53, 18.76], [1.51, 13.13, 19.55], [0.0, 7.46, 19.8], [2.09, 9.94, 20.11], [4.89, 8.9, 20.57], [4.1, 13.72, 20.86], [0.0, 11.47, 21.08], [2.88, 8.57, 22.33], [1.38, 13.29, 22.58], [3.45, 11.21, 22.76], [0.69, 9.99, 23.33], [2.74, 12.64, 23.54], [1.41, 6.94, 23.98], [4.65, 8.23, 24.81], [0.22, 9.54, 24.98], [2.06, 12.22, 25.11], [4.93, 10.92, 25.68], [1.75, 9.21, 25.89], [2.96, 6.75, 26.28], [0.65, 10.91, 39.03], [4.85, 9.26, 38.91], [4.86, 5.37, 38.58], [3.46, 3.89, 38.27], [0.65, 12.97, 38.27], [4.85, 12.01, 37.91], [4.86, 7.52, 37.84], [3.46, 5.95, 37.74], [0.65, 1.88, 37.5], [4.86, 0.28, 37.1], [4.86, 10.09, 36.77], [3.46, 8.43, 36.52], [0.65, 4.53, 36.33], [4.85, 2.87, 36.03], [4.86, 12.13, 36.03], [3.45, 11.09, 35.5], [0.65, 6.52, 35.48], [4.86, 4.91, 35.24], [4.86, 0.97, 35.01], [3.45, 13.11, 34.7], [0.65, 9.16, 34.45], [4.86, 7.52, 34.18], [4.86, 3.59, 33.96], [3.45, 1.98, 33.68], [0.65, 11.19, 33.67], [4.86, 10.15, 33.15], [4.86, 5.61, 33.14], [3.45, 4.0, 32.85], [0.65, 0.06, 32.63], [4.86, 12.18, 32.35], [4.85, 8.22, 32.12], [3.45, 6.61, 31.82], [0.66, 2.69, 31.57], [4.85, 1.07, 31.33], [4.85, 10.24, 31.32], [3.45, 9.2, 30.81], [0.66, 4.72, 30.77], [4.85, 3.07, 30.47], [4.87, 12.89, 30.28], [3.45, 11.22, 30.02], [0.65, 7.3, 29.71], [4.86, 5.72, 29.29], [4.81, 1.71, 29.07], [3.47, 0.04, 28.99], [0.61, 9.35, 28.94], [4.87, 8.37, 28.5], [4.87, 3.74, 28.55], [3.51, 2.15, 27.91], [1.86, 12.36, 28.35], [4.82, 10.36, 27.73], [3.45, 10.91, 39.03], [2.04, 9.26, 38.91], [2.06, 5.37, 38.58], [0.65, 3.89, 38.27], [3.45, 12.97, 38.27], [2.05, 12.01, 37.91], [2.06, 7.52, 37.84], [0.65, 5.95, 37.74], [3.45, 1.88, 37.5], [2.05, 0.28, 37.1], [2.05, 10.09, 36.77], [0.65, 8.43, 36.52], [3.45, 4.53, 36.33], [2.05, 2.87, 36.03], [2.05, 12.13, 36.03], [0.65, 11.09, 35.5], [3.46, 6.52, 35.48], [2.05, 4.91, 35.24], [2.05, 0.97, 35.01], [0.65, 13.11, 34.7], [3.45, 9.16, 34.45], [2.05, 7.52, 34.18], [2.05, 3.59, 33.96], [0.65, 1.98, 33.68], [3.45, 11.19, 33.67], [2.05, 10.15, 33.15], [2.05, 5.61, 33.14], [0.65, 4.0, 32.84], [3.46, 0.06, 32.63], [2.05, 12.18, 32.36], [2.05, 8.22, 32.12], [0.65, 6.61, 31.81], [3.45, 2.69, 31.58], [2.06, 1.08, 31.34], [2.04, 10.25, 31.33], [0.64, 9.2, 30.8], [3.46, 4.72, 30.77], [2.07, 3.08, 30.45], [2.07, 12.9, 30.32], [0.66, 11.24, 30.03], [3.46, 7.31, 29.72], [2.06, 5.7, 29.3], [2.15, 1.73, 29.1], [0.7, 0.16, 29.07], [3.47, 9.32, 28.9], [2.02, 8.38, 28.66], [2.08, 3.74, 28.49], [0.67, 2.25, 28.32], [3.48, 11.97, 27.89], [2.04, 10.3, 27.75]], "relaxed_positions_A": [[2.88, 1.78, 7.17], [1.74, 6.6, 7.05], [3.43, 4.28, 7.39], [0.66, 3.11, 7.95], [2.85, 5.77, 8.15], [1.44, 13.74, 8.42], [4.27, 1.68, 9.36], [5.61, 2.86, 9.56], [2.08, 5.41, 9.74], [4.91, 4.32, 10.31], [1.31, 2.25, 10.61], [2.81, 13.74, 10.83], [2.8, 4.03, 12.11], [4.31, 1.78, 12.33], [3.52, 6.6, 12.62], [0.72, 5.56, 13.08], [0.0, 1.16, 13.39], [1.3, 2.37, 13.64], [4.31, 3.97, 14.43], [0.0, 5.17, 14.67], [4.89, 0.78, 14.98], [4.89, 6.61, 15.45], [1.3, 4.55, 15.74], [2.8, 2.3, 15.95], [2.8, 6.31, 17.23], [4.31, 4.07, 17.45], [0.72, 2.01, 17.74], [3.52, 0.96, 18.2], [0.0, 3.45, 18.52], [1.3, 4.65, 18.76], [4.31, 6.25, 19.55], [2.8, 0.58, 19.8], [4.89, 3.06, 20.11], [2.09, 2.02, 20.57], [1.3, 6.84, 20.86], [2.8, 4.59, 21.08], [5.54, 1.78, 22.36], [4.39, 6.37, 22.58], [0.73, 4.3, 22.87], [3.45, 3.13, 23.65], [0.08, 5.77, 23.65], [3.94, 0.15, 23.84], [1.15, 1.85, 24.79], [2.6, 2.82, 25.16], [5.0, 5.34, 25.21], [2.14, 4.32, 25.96], [3.61, 1.87, 26.4], [5.48, 13.56, 25.95], [0.08, 8.66, 7.17], [4.54, 13.47, 7.05], [0.62, 11.16, 7.39], [3.47, 9.98, 7.95], [0.04, 12.64, 8.15], [4.25, 6.87, 8.42], [1.47, 8.56, 9.36], [2.8, 9.73, 9.56], [4.88, 12.29, 9.74], [2.1, 11.19, 10.31], [4.11, 9.12, 10.61], [0.0, 6.86, 10.83], [0.0, 10.91, 12.11], [1.51, 8.66, 12.33], [0.72, 13.47, 12.62], [3.52, 12.43, 13.08], [2.8, 8.04, 13.39], [4.1, 9.24, 13.64], [1.51, 10.84, 14.43], [2.8, 12.05, 14.67], [2.09, 7.65, 14.98], [2.09, 13.49, 15.45], [4.1, 11.43, 15.74], [0.0, 9.18, 15.95], [0.0, 13.19, 17.23], [1.51, 10.95, 17.45], [3.52, 8.88, 17.74], [0.72, 7.84, 18.2], [2.8, 10.33, 18.52], [4.1, 11.53, 18.76], [1.51, 13.13, 19.55], [0.0, 7.46, 19.8], [2.09, 9.94, 20.11], [4.89, 8.9, 20.57], [4.1, 13.72, 20.86], [0.0, 11.47, 21.08], [2.89, 8.61, 22.4], [1.4, 13.31, 22.5], [3.46, 11.23, 22.72], [0.7, 10.1, 23.31], [2.72, 12.65, 23.5], [1.48, 6.88, 23.89], [4.76, 8.28, 24.77], [0.26, 9.65, 24.98], [1.99, 12.21, 25.04], [4.89, 11.02, 25.66], [1.84, 9.24, 25.77], [3.0, 6.79, 26.18], [0.64, 10.88, 39.02], [4.83, 9.23, 38.9], [4.85, 5.34, 38.58], [3.45, 3.86, 38.27], [0.64, 12.94, 38.27], [4.84, 11.98, 37.9], [4.85, 7.49, 37.83], [3.45, 5.92, 37.74], [0.64, 1.85, 37.5], [4.85, 0.25, 37.1], [4.85, 10.06, 36.76], [3.45, 8.4, 36.52], [0.64, 4.5, 36.33], [4.84, 2.84, 36.03], [4.84, 12.11, 36.02], [3.44, 11.06, 35.49], [0.64, 6.49, 35.47], [4.85, 4.88, 35.23], [4.84, 0.94, 35.0], [3.44, 13.09, 34.7], [0.64, 9.13, 34.45], [4.85, 7.5, 34.18], [4.85, 3.57, 33.96], [3.44, 1.95, 33.68], [0.64, 11.16, 33.66], [4.85, 10.12, 33.14], [4.84, 5.58, 33.13], [3.44, 3.96, 32.83], [0.64, 0.03, 32.62], [4.85, 12.15, 32.34], [4.84, 8.19, 32.12], [3.44, 6.58, 31.82], [0.64, 2.65, 31.56], [4.84, 1.04, 31.32], [4.85, 10.21, 31.32], [3.44, 9.16, 30.8], [0.64, 4.67, 30.77], [4.84, 3.02, 30.44], [4.85, 12.85, 30.27], [3.44, 11.18, 30.02], [0.62, 7.26, 29.74], [4.84, 5.68, 29.27], [4.8, 1.67, 29.01], [3.46, -0.01, 28.96], [0.6, 9.3, 28.94], [4.84, 8.34, 28.49], [4.87, 3.73, 28.52], [3.5, 2.13, 27.87], [1.8, 12.36, 28.26], [4.82, 10.32, 27.71], [3.44, 10.88, 39.02], [2.03, 9.23, 38.9], [2.04, 5.34, 38.58], [0.64, 3.86, 38.27], [3.44, 12.94, 38.27], [2.04, 11.98, 37.9], [2.05, 7.49, 37.83], [0.64, 5.92, 37.74], [3.44, 1.85, 37.5], [2.04, 0.25, 37.1], [2.04, 10.06, 36.76], [0.64, 8.4, 36.52], [3.44, 4.5, 36.33], [2.04, 2.84, 36.03], [2.04, 12.11, 36.02], [0.64, 11.06, 35.49], [3.45, 6.49, 35.47], [2.04, 4.88, 35.23], [2.04, 0.94, 35.0], [0.64, 13.09, 34.7], [3.44, 9.13, 34.45], [2.04, 7.5, 34.18], [2.04, 3.57, 33.96], [0.64, 1.95, 33.68], [3.44, 11.16, 33.66], [2.04, 10.12, 33.14], [2.04, 5.58, 33.13], [0.64, 3.96, 32.83], [3.44, 0.04, 32.62], [2.04, 12.15, 32.34], [2.03, 8.19, 32.11], [0.64, 6.57, 31.8], [3.45, 2.66, 31.57], [2.05, 1.04, 31.32], [2.03, 10.21, 31.32], [0.63, 9.18, 30.78], [3.45, 4.68, 30.76], [2.06, 3.03, 30.44], [2.07, 12.83, 30.29], [0.65, 11.21, 30.01], [3.45, 7.28, 29.74], [2.04, 5.66, 29.32], [2.14, 1.69, 29.05], [0.68, 0.13, 29.08], [3.45, 9.28, 28.89], [2.01, 8.31, 28.63], [2.07, 3.71, 28.47], [0.66, 2.19, 28.27], [3.4, 11.9, 27.87], [2.01, 10.24, 27.75]], "largest_force_eV_per_A": 0.032}, "notes_on_the_results": {"warnings": ["The joined cell has rearranged, moving an atom of B in Ru₂B₃ by 1.3 Å, and another search could end elsewhere.", "Alone, the slab of Ru₂B₃ has rearranged, moving an atom of B by 1.3 Å, much as in the joined cell. Its bare levels are that slab's, and the work is measured against it."]}, "run_times": ["structure search with the learned potential PET-MAD and D3 (196 atoms): 606 s on 16 vCPUs (Intel Xeon).", "r²SCAN+rVV10 potentials and edges of a bulk crystal in our DFT code (12 atoms): 6 s on 16 vCPUs (AMD EPYC).", "HSE06 band edges of a bulk crystal in our DFT code (12 atoms): 25 s on 16 vCPUs (Intel Xeon).", "r²SCAN+rVV10 relaxation of a slab in our DFT code, 7 runs (96 to 196 atoms): 111 to 1,185 s each on 16 vCPUs (AMD EPYC, Intel Xeon).", "r²SCAN+rVV10 single point of a slab in our DFT code, 7 runs (96 to 196 atoms): 64 to 439 s each on 16 vCPUs (Intel Xeon)."]}